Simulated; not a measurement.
{"material": "Fd-3m C(100) on P4/mmm TlAlF₄(001)", "family": "junctions of semiconductors and insulators", "design": {"substrate": "TlAlF4", "film": "C", "fit": 1}, "method": "One abrupt interface between two stoichiometric slabs in vacuum, at 0 K, with the film strained to the substrate. Indices are on the axes of each space group's standard setting. Each crystal was relaxed beforehand in r²SCAN+rVV10 in VASP. The learned potential PET-MAD ranked its faces and endings, and with D3 chose the arrangement, and but for magnetic metals and some other magnets set the film's thinning and inner displacements and each slab's far face, which DFT holds as they are. r²SCAN+rVV10 in our DFT code (PAW, 480 eV, dipole correction) relaxed up to 6 Å on each side of the interface, and the same atoms of each slab alone, for up to three pairs of endings. The values are those of the pair with the highest work of separation less the cost of its two cuts, which is the potential's less what the bare slabs gain in DFT. Band edges are those of the unstrained bulk crystals in HSE06, plus any spin–orbit shift from r²SCAN in VASP, lined up by the atoms' potentials in each slab's middle, and followed to the interface along any field there.", "check_against_measurements": {"summary": "The valence offsets were compared with published measurements on 103 pairs, whatever face was measured, and the conduction offsets on 40, many of them derived from measured gaps. They were 0.91 and 0.93 eV off (root mean square). Half of the valence offsets were within 0.38 eV, but 19 missed by over 1 eV, and the worst by 3.9 eV. Sorted afterwards, those with a face that is said to be made neutral by a partly filled plane, or with a warning of a field, did no better than predicting no change, and those with a gap of over 6 eV were about 1.2 eV off. The work and the dipole are unchecked. About a fifth of the library was added after this comparison: most of its magnets, ordered alloys and semimetals, every crystal of over 24 atoms, and those with Pr, Nd or a noble gas.", "properties": {"valence offset": {"bar": "missed, with a mean error in a change of 0.92 eV, against a bar of 0.35 and 1.76 for predicting no change", "least_change_taken_as_resolved": "0.95 eV"}, "conduction offset": {"bar": "missed, with a mean error in a change of 0.70 eV, against a bar of 0.35 and 1.42 for predicting no change", "least_change_taken_as_resolved": "0.95 eV"}}}, "known_limit": "Our DFT code often warns that a k-mesh, which is shifted off Γ, lacks the crystal's symmetry. For 107 bulk crystals with that warning, the HSE06 gaps were within 0.1 eV of VASP's. Its effect on the slabs is untested.", "warnings": ["Nothing tests how far the two crystals would react in time, or whether this interface could be grown. Other faces, endings or oxygen contents can give very different values."], "caution": "Some of these results are doubtful; see the notes after them.", "substrate": {"formula": "TlAlF4", "space_group": "P4/mmm", "lattice_lengths_A": [3.623, 3.623, 6.263], "face": "(001)", "cells_in_the_ending": 2, "outer_planes_before_relaxing": "Tl, F₂ at 1.4 Å", "on_the_relaxed_bare_face": "each element's outermost atom lies at a depth of 0.0 Å for Tl, 0.9 Å for F and 2.6 Å for Al", "hse06_gap_eV": 5.26, "r2scan_rvv10_gap_without_spin_orbit_coupling_eV": 4.67, "spin_orbit_coupling_included": true, "bare_ionisation_energy_eV": 6.8, "bare_electron_affinity_eV": 1.54}, "film": {"formula": "C", "space_group": "Fd-3m", "lattice_lengths_A": [3.559, 3.559, 3.559], "face": "(100)", "cells_in_the_ending": 1, "outer_planes_before_relaxing": "C, C at 0.9 Å, C at 1.8 Å, C at 2.7 Å", "note": "The lattice lengths are the unstrained crystal's, and the bare levels the strained film's.", "hse06_gap_eV": 5.3, "r2scan_rvv10_gap_without_spin_orbit_coupling_eV": 4.34, "spin_orbit_coupling_included": false, "bare_ionisation_energy_eV": 6.75, "bare_electron_affinity_eV": 1.44}, "fit": "4 cells of C(100) on 2 of TlAlF₄(001), with [01-1] along [110], in 26.3 Å² and 108 atoms; the film is strained by +1.8% and +1.8% in the plane and −0.4% along its normal", "values": {"valence_offset_eV": 0.61, "conduction_offset_eV": 0.65, "work_of_separation_J_per_m2": 0.29, "shortest_distance_across_A": 3.12, "interface_dipole_eV": 0.55, "alignment": "staggered (type II), with the lower conduction edge in TlAlF₄ and the higher valence edge in C"}, "standard_errors": {}, "definitions": {"valence_offset_eV": "The film's valence edge less the substrate's.", "conduction_offset_eV": "The film's conduction edge less the substrate's.", "work_of_separation_J_per_m2": "The energy to part the interface into two relaxed slabs, with the film still strained.", "shortest_distance_across_A": "The shortest distance between an atom of the substrate and one of the film.", "interface_dipole_eV": "How far joining raises the film's levels against the substrate's, from where a common vacuum level puts them."}, "search": ["the learned potential PET-MAD, with D3's dispersion, relaxed 32 placings, and has a work of separation of 0.23 J/m² for this one", "TlAlF₄(001) is made neutral by a partly filled outer plane, and ends, before relaxing and in 2 cells of its face, in Tl, F₂ at 1.4 Å", "C ends, before relaxing and in one cell of its face, in C, C at 0.9 Å, C at 1.8 Å, C at 2.7 Å", "the far face of C, away from the interface, is capped with hydrogen, which the count of atoms includes"], "other_endings": [], "bonding": "shortest distance across 3.12 Å (C–Tl, the film's atom first); contacts within 1.17 times their covalent radii and 0.7 Å of both atoms' shortest: none", "structure": {"cell_A": [[3.623, 3.623, 0.0], [-3.623, 3.623, 0.0], [0.0, 0.0, 48.0]], "symbols": "Tl F F Al F F Al F F F F Tl Tl F F Al F F Al F F F F Tl Tl F F Al F F Al F F F F Tl C C C C C C C C C C C C C C C C H H C C C C C C C C C C C C C C C C H H C C C C C C C C C C C C C C C C H H C C C C C C C C C C C C C C C C H H", "substrate_atoms": 36, "positions_from_the_learned_potential_A": [[-3.62, 3.62, 6.78], [1.8, 1.82, 7.67], [1.82, 5.41, 7.67], [-1.81, 5.43, 9.43], [0.0, 5.76, 9.43], [1.51, 3.62, 9.47], [-1.81, 1.81, 9.44], [0.0, 1.49, 9.44], [-1.52, 3.62, 9.43], [-1.8, 5.42, 11.2], [-1.81, 1.83, 11.2], [0.0, 0.0, 12.57], [0.0, 3.62, 12.57], [-1.81, 5.43, 13.93], [-1.81, 1.81, 13.93], [-1.81, 5.43, 15.7], [0.0, 5.43, 15.7], [1.81, 3.62, 15.7], [-1.81, 1.81, 15.7], [0.0, 1.81, 15.7], [-1.81, 3.62, 15.7], [-1.81, 5.43, 17.47], [-1.81, 1.81, 17.47], [0.0, 0.0, 18.83], [0.0, 3.62, 18.83], [1.84, 1.9, 20.17], [1.81, 5.37, 20.17], [1.81, 1.82, 21.94], [0.0, 5.14, 21.95], [2.09, 3.63, 22.02], [-1.81, 1.82, 21.95], [-0.0, 2.12, 21.91], [-2.09, 3.63, 21.82], [-1.84, 5.36, 23.69], [-1.8, 1.91, 23.71], [0.02, 3.65, 24.63], [-1.66, 1.71, 40.21], [0.95, 4.54, 39.38], [1.86, 3.63, 38.48], [-0.86, 0.91, 37.6], [-1.76, 1.82, 36.72], [0.95, 4.54, 35.84], [1.86, 3.63, 34.95], [-0.86, 0.91, 34.06], [-1.76, 1.82, 33.18], [0.95, 4.54, 32.29], [1.86, 3.63, 31.4], [-0.86, 0.92, 30.52], [-1.76, 1.82, 29.56], [0.96, 4.54, 28.63], [1.93, 3.56, 27.83], [-0.44, 0.49, 27.17], [-1.95, 2.01, 41.22], [-0.94, 1.01, 40.47], [0.15, 3.53, 40.21], [-0.86, 2.73, 39.38], [0.05, 1.82, 38.48], [0.95, 2.72, 37.6], [0.05, 3.63, 36.72], [-0.86, 2.72, 35.84], [0.05, 1.82, 34.95], [0.95, 2.72, 34.06], [0.05, 3.63, 33.18], [-0.86, 2.72, 32.29], [0.05, 1.82, 31.4], [0.95, 2.73, 30.52], [0.05, 3.63, 29.57], [-0.86, 2.73, 28.63], [0.12, 1.75, 27.83], [1.37, 2.31, 27.16], [-0.14, 3.82, 41.22], [0.87, 2.82, 40.47], [-3.47, 3.53, 40.21], [-0.86, 6.35, 39.38], [0.05, 5.44, 38.48], [-2.67, 2.72, 37.6], [-3.57, 3.63, 36.72], [-0.86, 6.35, 35.84], [0.05, 5.44, 34.95], [-2.67, 2.72, 34.06], [-3.57, 3.63, 33.18], [-0.86, 6.35, 32.29], [0.05, 5.44, 31.4], [-2.66, 2.72, 30.52], [-3.57, 3.63, 29.7], [-0.86, 6.35, 28.88], [-0.02, 5.51, 27.83], [-3.08, 3.14, 27.17], [-0.14, 0.19, 41.22], [-2.76, 2.82, 40.47], [-1.66, 5.34, 40.21], [-2.67, 4.54, 39.38], [-1.76, 3.63, 38.48], [-0.86, 4.54, 37.6], [-1.76, 5.44, 36.72], [-2.67, 4.54, 35.84], [-1.76, 3.63, 34.95], [-0.86, 4.54, 34.06], [-1.76, 5.44, 33.18], [-2.67, 4.54, 32.29], [-1.76, 3.63, 31.4], [-0.85, 4.53, 30.52], [-1.76, 5.44, 29.7], [-2.67, 4.54, 28.88], [-1.83, 3.7, 27.83], [-1.27, 4.95, 27.16], [1.67, 2.01, 41.22], [-0.94, 4.63, 40.47]], "relaxed_positions_A": [[-3.62, 3.62, 6.78], [1.8, 1.82, 7.67], [1.82, 5.41, 7.67], [-1.81, 5.43, 9.43], [0.0, 5.76, 9.43], [1.51, 3.62, 9.47], [-1.81, 1.81, 9.44], [0.0, 1.49, 9.44], [-1.52, 3.62, 9.43], [-1.8, 5.42, 11.2], [-1.81, 1.83, 11.2], [0.0, 0.0, 12.57], [0.0, 3.62, 12.57], [-1.81, 5.43, 13.93], [-1.81, 1.81, 13.93], [-1.81, 5.43, 15.7], [0.0, 5.43, 15.7], [1.81, 3.62, 15.7], [-1.81, 1.81, 15.7], [0.0, 1.81, 15.7], [-1.81, 3.62, 15.7], [-1.81, 5.43, 17.47], [-1.81, 1.81, 17.47], [0.0, 0.0, 18.83], [0.0, 3.62, 18.83], [1.82, 1.89, 20.21], [1.8, 5.36, 20.21], [1.8, 1.81, 21.97], [-0.01, 5.11, 21.98], [2.08, 3.62, 22.05], [-1.83, 1.81, 21.97], [-0.02, 2.13, 21.96], [-2.12, 3.62, 21.86], [-1.85, 5.35, 23.72], [-1.83, 1.89, 23.73], [0.01, 3.63, 24.55], [-1.65, 1.72, 40.14], [0.95, 4.54, 39.31], [1.86, 3.64, 38.41], [-0.85, 0.92, 37.53], [-1.76, 1.82, 36.65], [0.96, 4.54, 35.76], [1.86, 3.63, 34.88], [-0.85, 0.92, 33.99], [-1.76, 1.82, 33.1], [0.96, 4.54, 32.22], [1.86, 3.63, 31.33], [-0.87, 0.93, 30.45], [-1.76, 1.82, 29.48], [0.96, 4.54, 28.53], [1.94, 3.56, 27.74], [-0.43, 0.5, 27.07], [-1.95, 2.01, 41.15], [-0.94, 1.01, 40.4], [0.16, 3.53, 40.14], [-0.86, 2.73, 39.31], [0.05, 1.82, 38.41], [0.96, 2.73, 37.53], [0.05, 3.63, 36.65], [-0.85, 2.73, 35.76], [0.05, 1.82, 34.88], [0.96, 2.73, 33.99], [0.05, 3.63, 33.1], [-0.85, 2.73, 32.22], [0.05, 1.82, 31.33], [0.95, 2.74, 30.45], [0.05, 3.63, 29.48], [-0.86, 2.73, 28.53], [0.12, 1.75, 27.74], [1.37, 2.31, 27.07], [-0.14, 3.82, 41.15], [0.87, 2.82, 40.4], [-3.47, 3.53, 40.14], [-0.86, 6.36, 39.31], [0.05, 5.45, 38.41], [-2.67, 2.73, 37.53], [-3.57, 3.63, 36.65], [-0.85, 6.35, 35.76], [0.05, 5.44, 34.88], [-2.67, 2.73, 33.99], [-3.57, 3.63, 33.1], [-0.85, 6.35, 32.22], [0.05, 5.44, 31.33], [-2.66, 2.72, 30.45], [-3.57, 3.63, 29.63], [-0.86, 6.35, 28.8], [-0.02, 5.52, 27.74], [-3.09, 3.15, 27.07], [-0.14, 0.2, 41.15], [-2.75, 2.82, 40.4], [-1.65, 5.34, 40.14], [-2.67, 4.54, 39.31], [-1.76, 3.64, 38.41], [-0.85, 4.54, 37.53], [-1.76, 5.44, 36.65], [-2.67, 4.54, 35.76], [-1.76, 3.63, 34.88], [-0.85, 4.54, 33.99], [-1.76, 5.44, 33.1], [-2.67, 4.54, 32.22], [-1.76, 3.63, 31.33], [-0.85, 4.53, 30.45], [-1.76, 5.45, 29.63], [-2.67, 4.54, 28.8], [-1.84, 3.71, 27.74], [-1.27, 4.96, 27.06], [1.68, 2.01, 41.15], [-0.94, 4.63, 40.4]], "largest_force_eV_per_A": 0.139}, "notes_on_the_results": {"warnings": ["TlAlF₄'s bare levels, and so the dipole, are those of its partly filled plane, and may be far from a real surface's. So may the line-up, where the crystals hardly bond.", "Alone, the slab of C has states deep in its gap, as a face that isn't fully reconstructed does. Its bare levels, the dipole and the work may therefore be far from a real surface's, and so may the line-up where the crystals hardly bond."]}, "run_times": ["structure search with the learned potential PET-MAD and D3 (108 atoms): 318 s on 16 vCPUs (Intel Xeon).", "r²SCAN+rVV10 potentials and edges of a bulk crystal in our DFT code, 2 runs (2 to 6 atoms): 4 to 7 s each on 16 vCPUs (AMD EPYC).", "HSE06 band edges of a bulk crystal in our DFT code, 2 runs (2 to 6 atoms): 4 to 8 s each on 16 vCPUs (AMD EPYC, Intel Xeon).", "r²SCAN+rVV10 relaxation of a slab in our DFT code, 3 runs (36 to 108 atoms): 39 to 758 s each on 16 vCPUs (Intel Xeon).", "r²SCAN+rVV10 single point of a slab in our DFT code, 3 runs (36 to 108 atoms): 13 to 38 s each on 16 vCPUs (AMD EPYC, Intel Xeon)."]}